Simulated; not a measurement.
{"reaction": "RhCp(CO)2 + HBr → RhBr(CO)2 + CpH", "what": "Protolysis in the gas: the Br of HBr takes the place of Cp on Rh, and that leaves with its H.", "abbreviations": {"CpH": "cyclopentadiene, C5H6", "Cp": "cyclopentadienyl, C5H5"}, "about": "One reaction of two uncharged molecules in the gas. The first is a precursor for atomic layer or chemical vapour deposition, a fragment of one or the product of its earlier exchanges, and the other a co-reactant, etchant, by-product or radical that it may meet. Such reactions run where doses overlap, and are only analogues of those on a surface. The reaction was listed by rule, so the same pair may react faster in another way, and its molecules may never have been made. Each is taken as a monomer, though some, such as BH3 and many of Al's, dimerise. Formulas show which atoms are joined, and no multiple bonds.", "method": {"program": "PySCF 2.15.1, in Gaussian basis sets with density fitting. Elements beyond Kr have scalar-relativistic core potentials, and lighter ones no relativity.", "search": "The learned potential OrbMol-v2 searched each molecule's shapes, conformers and spins. It sought the path from random guesses with the bonds half made, and by drawing the free molecules together, and followed each saddle down on both sides. Isomers of one complex are taken to interconvert freely.", "structures": "The lowest few forms of each molecule and the lowest path's saddles were relaxed in ωB97X-D3(BJ), in def2-TZVP with def2-SVP on C and H. So were that path's intermediates, and the reactants' complex and the deepest one where the potential binds them by over 34 kJ/mol, in one whole spin. That functional also gave the harmonic vibrations (by finite differences), the dipoles, the Mayer bond orders and the Hirshfeld charges, whose free atoms are spherical, spin-restricted Hartree–Fock ones.", "energies": "Single points on those structures in def2-TZVPD, with no counterpoise correction. ωB97M-V is the main method, and each molecule has the spin that is lowest in it. Open shells are unrestricted, and so is a singlet saddle, pair's complex or molecule with a partly filled d shell, where ωB97X-D3(BJ) finds that lower. Those states were tested for stability only in that functional, from which the others start. The d⁰ molecules of Cr, Ru and Os were tested too, unless a doubt says otherwise, but are taken as open shells only where all four functionals prefer that by 8 kJ/mol or more, since exact exchange favours it. Other singlet molecules are restricted and untested. r²SCAN has no exact exchange, and usually puts barriers too low. Spin–orbit coupling is left out, but for the levels of free O, OH and halogen atoms, which are from separate first-order PBE0 runs in our DFT code.", "CCSD(T)": "On restricted Hartree–Fock orbitals with a frozen core, in def2-TZVPP, plus MP2's change on going to def2-QZVPP. It isn't extrapolated to a complete basis. Transition metals' outer s and p shells, and the d shells of Ga to Br and In to I, are correlated in these valence bases with no counterpoise correction, which overbinds their saddles and complexes (by up to 26 kJ/mol, or 39%, in a few tests in MP2).", "thermal_terms": "Ideal gases at 1 bar, of rigid rotors with unscaled harmonic vibrations, each in one conformer. The entropy of modes under about 100 cm⁻¹ is damped by Grimme's formula. All the methods share these terms.", "rates": "Transition-state theory from the free reactants over each saddle, with Eckart's tunnelling. That is in series with their meeting, as hard spheres 5 Å across, and with the products' parting, by detailed balance with such a meeting (or for a single product, with its falling apart at kT/h). They're forward rates, in the limit of high pressure, with any complex in a steady state. An error of 10 kJ/mol changes one eightfold at 300 °C. The shared entropies' error can be tenfold too, and isn't in the spread."}, "known_errors": ["Against measurements on small molecules, ωB97M-V missed three of our five marks. Its reaction enthalpies are off by 7 kJ/mol on average (8%) in 27 cases with no transition metal, which passed, and by 20 (24%) in 14 with one, which missed. Its 16 rates of abstraction are off threefold on average, which passed. Its 12 other rates are off twentyfold, and their changes between like cases by 106%, which missed. The worst are its only two of transition metals: Ti(NMe2)4 with NH3 is ten million times too slow, for no known reason, and Fe(CO)4 with H2, which changes spin, 20,000 times too fast. Its 20 activation energies are off by 7 kJ/mol (42%), which missed. In that order CCSD(T), which lacks that Ti case, is off by 6%, 16%, elevenfold, eightfold and 21%. Four more cases have no calculated rate. Nearly all the rates are of silanes and germanes, and none is of Mo, W, Ru, Rh or Ir, nor of an exchange between centres, a silylation, an addition to an oxo or a transfer of O.", "In 47 random cases with a rate, most of them small, a separate search from other random starts gave one over ten times higher in 1 (2%), by 300,000 times, and over ten times lower in 2.", "DFT refines only the potential's lowest saddle for a stage, unless that fails. "], "molecules": {"RhCp(CO)2": {"spin": "singlet", "reacting_bonds": ["Rh–C 2.23 Å, order 0.39; summed over that group's 5 donor atoms, 1.68"], "charges_e": ["Rh +0.21"], "dipole_D": 2.34, "symmetry_number": 1}, "HBr": {"spin": "singlet", "reacting_bonds": ["H–Br 1.42 Å, order 0.99"], "dipole_D": 0.95, "symmetry_number": 1}, "RhBr(CO)2": {"spin": "singlet", "reacting_bonds": ["Rh–Br 2.37 Å, order 0.84"], "charges_e": ["Rh +0.24"], "dipole_D": 3.34, "symmetry_number": 1}, "CpH": {"spin": "singlet", "reacting_bonds": ["H–C 1.11 Å, order 0.92"], "dipole_D": 0.49, "symmetry_number": 2}}, "reaction_enthalpy_at_298_K_kJ_mol": {"ωB97M-V": 80.3, "PW6B95-D3(BJ)": 81.0, "PBE0-D3(BJ)": 78.1, "r²SCAN-D4": 81.9, "CCSD(T)": 93.8, "range": "15.7 kJ/mol, 19% of their mean size", "signs": "agree"}, "of_which_zero_point_kJ_mol": 8.1, "reaction_entropy_at_298_K_J_mol_K": 33.4, "ωB97M-V_reaction_free_energy_at_1_bar_kJ_mol": {"100 °C": 67.8, "200 °C": 64.5, "300 °C": 61.4, "400 °C": 58.5}, "paths": [{"whole_spin": "singlet", "tries": 152, "path": "The lowest found. A lower one may exist.", "stages": [{"saddle_between": "the reactants' complex and the products' complex, by descents in DFT", "imaginary_mode_cm-1": "1154i", "enthalpy_over_the_free_reactants_at_298_K_kJ_mol": {"ωB97M-V": 97.5, "PW6B95-D3(BJ)": 89.9, "PBE0-D3(BJ)": 80.9, "r²SCAN-D4": 74.5, "range": "23.0 kJ/mol, 27% of their mean size", "signs": "agree"}, "of_which_zero_point_kJ_mol": -2.1, "entropy_at_298_K_J_mol_K": -148.4, "parting": ["Rh–C 2.25 Å, order 0.37; summed over that group's 5 donor atoms, 1.64", "H–Br 1.84 Å, order 0.44"], "forming": ["Rh–Br 3.34 Å, order 0.17", "H–C 1.32 Å, order 0.50"], "charge_on_the_first_reactants_atoms_e": 0.42, "structure_Å": "Rh 0.00 0.00 0.00; C -1.64 1.65 -0.59; H -2.45 2.38 -0.56; C -0.25 2.07 -0.88; H 0.22 2.95 -0.45; C 0.33 1.23 -1.86; H 1.32 1.34 -2.28; C -0.62 0.19 -2.16; H -0.46 -0.63 -2.85; C -1.76 0.40 -1.36; H -2.65 -0.23 -1.37; C -0.31 -1.76 0.64; O -0.53 -2.81 1.00; C 1.46 0.20 1.19; O 2.34 0.34 1.90; Br -1.97 1.05 2.49; H -1.75 1.38 0.69"}], "lowest_complexes_found": [{"what": "the products' complex", "enthalpy_over_the_free_reactants_at_298_K_kJ_mol": {"ωB97M-V": -38.5, "PW6B95-D3(BJ)": -31.4, "PBE0-D3(BJ)": -38.2, "r²SCAN-D4": -37.8, "range": "7.1 kJ/mol, 19% of their mean size", "signs": "agree"}, "entropy_at_298_K_J_mol_K": -139.9, "parting": ["Rh–C 2.32 Å, order 0.36; summed over that group's 5 donor atoms, 0.74", "H–Br 5.12 Å, order 0.00"], "forming": ["Rh–Br 2.45 Å, order 0.72", "H–C 1.10 Å, order 0.92"], "charge_on_the_first_reactants_atoms_e": 0.27}]}], "rates": {"°C": [100, 200, 300, 400], "log10_rate_constant_cm3_per_molecule_and_s": {"ωB97M-V": [-27.5, -24.7, -22.8, -21.4], "PW6B95-D3(BJ)": [-26.5, -23.9, -22.1, -20.9], "PBE0-D3(BJ)": [-25.4, -23.0, -21.4, -20.2], "r²SCAN-D4": [-24.7, -22.4, -20.8, -19.8], "range": [2.8, 2.3, 2.0, 1.6]}, "ωB97M-V_log10_chance_per_collision": [-18.0, -15.2, -13.3, -12.0], "ωB97M-V_limited_at_300_°C_by": "a saddle", "ωB97M-V_tunnelling_factor_at_the_highest_saddle": [2.2, 1.7, 1.4, 1.3]}, "doubts": ["Some of these results are doubtful; see the notes after them."], "notes_on_the_results": {"doubts": ["DFT didn't confirm the potential's lowest saddle for a stage of the singlet path, so the one given is from its next, which was up to 39 kJ/mol higher."]}, "run_times": ["search over shapes, conformers and spins, with the learned potential OrbMol-v2, 4 runs (2 to 15 atoms): 14 to 73 s each on 4 vCPUs (AMD EPYC).", "ωB97X-D3(BJ) relaxations and vibrations, and single points in four functionals, in PySCF (15 atoms): 1,182 s on 8 vCPUs (AMD EPYC).", "ωB97X-D3(BJ) relaxations and vibrations, and single points in four functionals, in PySCF, 2 runs (2 to 11 atoms): 10 to 154 s each on 4 vCPUs (AMD EPYC).", "ωB97X-D3(BJ) relaxations and vibrations, and single points in four functionals, in PySCF (6 atoms): 1,587 s on 16 vCPUs (AMD EPYC).", "search for a reaction's path, with the learned potential OrbMol-v2, 2 runs (17 atoms): 258 to 699 s each on 16 vCPUs (AMD EPYC, Intel Xeon).", "ωB97X-D3(BJ) saddle search and vibrations, and single points in four functionals, in PySCF (17 atoms): 11,088 s on 8 vCPUs (AMD EPYC).", "ωB97X-D3(BJ) descents from a saddle, in PySCF (17 atoms): 2,536 s on 8 vCPUs (AMD EPYC).", "ωB97X-D3(BJ) relaxation of a complex, its vibrations, and single points in four functionals, in PySCF (17 atoms): 2,394 s on 8 vCPUs (AMD EPYC).", "CCSD(T) in a triple-zeta basis, and MP2 in that and a quadruple-zeta one, in PySCF (15 atoms): 4,717 s on 32 vCPUs (Intel Xeon).", "CCSD(T) in a triple-zeta basis, and MP2 in that and a quadruple-zeta one, in PySCF (2 atoms): 6 s on 4 vCPUs (AMD EPYC).", "CCSD(T) in a triple-zeta basis, and MP2 in that and a quadruple-zeta one, in PySCF (6 atoms): 650 s on 16 vCPUs (AMD EPYC).", "CCSD(T) in a triple-zeta basis, and MP2 in that and a quadruple-zeta one, in PySCF (11 atoms): 295 s on 8 vCPUs (AMD EPYC)."]}